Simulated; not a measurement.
{"series": "Core-level shifts of the host's atoms around a guest on a site of S next to C on a site of S in bulk 2H-MoS₂", "what_changes": "the guest and the charge, and with them at times the shape or the kind of site", "about": "These values are gathered from the members' own records, and the series may have further members that aren't given here. A pair of members is compared in the methods that have both. The methods disagree on it if two put it in opposite orders, each by more than any stated margin, and it's otherwise too close to tell if one is within that margin. Signs are counted likewise. A percentage is null where the mean size is within the margin. Agreement between methods doesn't show that they're right.", "quantities": [{"quantity": "the Mo 3d shift of the defect's own Mo, or else of the one whose bonds it changes most, or if our count of bonds finds none, of the one within 5.5 Å that has the largest initial-state shift, against its own site in the perfect crystal (or, if it's on none, the mean of the sites), in eV", "methods_and_checks": ["Each is a ΔSCF shift in VASP, with a whole core hole, on r²SCAN's structure in a cell of 120 sites, and is positive for a higher binding energy. A small v is a vacancy. This method missed its lab check: r²SCAN's shifts of hosts' atoms were a mean 56% off those measured for the same bonds at surfaces, at interfaces and in films, mostly too large at charged defects and too small at neutral ones, and its shifts of guests were 89% off. That of Si–H in silicon had the wrong sign, and no metal's line was checked. In our test on one pair of gas molecules, the frozen core of this PAW file for Mo made the Mo 3d shift 7% larger than all-electron ΔSCF's in PySCF."], "members": [{"member": "C_S–C_S(-2)", "note": "The Mo is on or near a site of its own, 2.0 Å from the nearest part of the defect, and has 2 C at 2.03 Å and 4 S at 2.39 Å.", "r²SCAN": -1.22, "HSE06": -1.25, "PBEsol": -1.19}, {"member": "C_S–C_S(0)", "note": "The Mo is on or near a site of its own, 2.0 Å from the nearest part of the defect, and has 2 C at 2.02 to 2.03 Å and 4 S at 2.40 Å.", "r²SCAN": -0.4, "HSE06": -0.36, "PBEsol": -0.4}], "agreement": {"margin": 0.1, "all methods": {"on_each_member's_sign": {"agree": 2, "disagree": 0}, "on_each_pair's_order": {"agree": 1, "disagree": 0}}, "HSE06 against r²SCAN": {"on_each_member's_sign": {"agree": 2, "disagree": 0}, "on_each_pair's_order": {"agree": 1, "disagree": 0}, "mean_difference": 0.005, "mean_absolute_difference_as_percent_of_the_mean_size": 4.3, "mean_absolute_difference_in_changes_between_members_as_percent_of_their_mean_size": 8.5}, "PBEsol against r²SCAN": {"on_each_member's_sign": {"agree": 2, "disagree": 0}, "on_each_pair's_order": {"agree": 1, "disagree": 0}, "mean_difference": 0.015, "mean_absolute_difference_as_percent_of_the_mean_size": 1.9, "mean_absolute_difference_in_changes_between_members_as_percent_of_their_mean_size": 3.7}}}, {"quantity": "the S 2p shift of any S that is bonded to H, or else of the defect's own S, or else of the one whose bonds it changes most, or if our count of bonds finds none, of the one within 5.5 Å that has the largest initial-state shift, against its own site in the perfect crystal (or, if it's on none, the mean of the sites), in eV", "methods_and_checks": ["Each is a ΔSCF shift in VASP, with a whole core hole, on r²SCAN's structure in a cell of 120 sites, and is positive for a higher binding energy. A small v is a vacancy. This method missed its lab check: r²SCAN's shifts of hosts' atoms were a mean 56% off those measured for the same bonds at surfaces, at interfaces and in films, mostly too large at charged defects and too small at neutral ones, and its shifts of guests were 89% off. That of Si–H in silicon had the wrong sign, and no metal's line was checked. In our tests on a few gas molecules, the frozen core of this PAW file for S made S 2p shifts about 6% larger than all-electron ΔSCF's in PySCF."], "members": [{"member": "C_S–C_S(-2)", "note": "The S is on or near a site of its own, 3.2 Å from the nearest part of the defect, and has 3 Mo at 2.39 to 2.42 Å. It was chosen for its initial-state shift.", "r²SCAN": -0.94, "HSE06": -0.98, "PBEsol": -0.9}, {"member": "C_S–C_S(0)", "note": "The S is on or near a site of its own, 3.2 Å from the nearest part of the defect, and has 3 Mo at 2.40 to 2.41 Å. It was chosen for its initial-state shift.", "r²SCAN": -0.22, "HSE06": -0.18, "PBEsol": -0.21}], "agreement": {"margin": 0.1, "all methods": {"on_each_member's_sign": {"agree": 2, "disagree": 0}, "on_each_pair's_order": {"agree": 1, "disagree": 0}}, "HSE06 against r²SCAN": {"on_each_member's_sign": {"agree": 2, "disagree": 0}, "on_each_pair's_order": {"agree": 1, "disagree": 0}, "mean_difference": 0.0, "mean_absolute_difference_as_percent_of_the_mean_size": 6.9, "mean_absolute_difference_in_changes_between_members_as_percent_of_their_mean_size": 11.1}, "PBEsol against r²SCAN": {"on_each_member's_sign": {"agree": 2, "disagree": 0}, "on_each_pair's_order": {"agree": 1, "disagree": 0}, "mean_difference": 0.025, "mean_absolute_difference_as_percent_of_the_mean_size": 4.3, "mean_absolute_difference_in_changes_between_members_as_percent_of_their_mean_size": 4.2}}}]}